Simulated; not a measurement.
{"material": "Fd-3m MgIn₂S₄(100) on P-1 HfZrO₄(001) [baddeleyite (001)]", "family": "junctions of semiconductors and insulators", "design": {"substrate": "HfZrO4", "film": "MgIn2S4", "fit": 1}, "method": "One abrupt interface between two stoichiometric slabs in vacuum, at 0 K, with the film strained to the substrate. Indices are on the axes of each space group's standard setting. Each crystal was relaxed beforehand in r²SCAN+rVV10 in VASP. The learned potential PET-MAD ranked its faces and endings, and with D3 chose the arrangement, and but for magnetic metals and some other magnets set the film's thinning and inner displacements and each slab's far face, which DFT holds as they are. r²SCAN+rVV10 in our DFT code (PAW, 480 eV, dipole correction) relaxed up to 6 Å on each side of the interface, and the same atoms of each slab alone, for up to three pairs of endings. The values are those of the pair with the highest work of separation less the cost of its two cuts, which is the potential's less what the bare slabs gain in DFT. Band edges are those of the unstrained bulk crystals in HSE06, plus any spin–orbit shift from r²SCAN in VASP, lined up by the atoms' potentials in each slab's middle, and followed to the interface along any field there.", "check_against_measurements": {"summary": "The valence offsets were compared with published measurements on 103 pairs, whatever face was measured, and the conduction offsets on 40, many of them derived from measured gaps. They were 0.91 and 0.93 eV off (root mean square). Half of the valence offsets were within 0.38 eV, but 19 missed by over 1 eV, and the worst by 3.9 eV. Sorted afterwards, those with a face that is said to be made neutral by a partly filled plane, or with a warning of a field, did no better than predicting no change, and those with a gap of over 6 eV were about 1.2 eV off. The work and the dipole are unchecked. About a fifth of the library was added after this comparison: most of its magnets, ordered alloys and semimetals, every crystal of over 24 atoms, and those with Pr, Nd or a noble gas.", "properties": {"valence offset": {"bar": "missed, with a mean error in a change of 0.92 eV, against a bar of 0.35 and 1.76 for predicting no change", "least_change_taken_as_resolved": "0.95 eV"}, "conduction offset": {"bar": "missed, with a mean error in a change of 0.70 eV, against a bar of 0.35 and 1.42 for predicting no change", "least_change_taken_as_resolved": "0.95 eV"}}}, "known_limit": "Our DFT code often warns that a k-mesh, which is shifted off Γ, lacks the crystal's symmetry. For 107 bulk crystals with that warning, the HSE06 gaps were within 0.1 eV of VASP's. Its effect on the slabs is untested.", "warnings": ["HfZrO₄ is a small ordered cell, which stands for a crystal whose mixed atoms are usually disordered. Its gap and band edges may differ from a random one's by a few tenths of an eV.", "Nothing tests how far the two crystals would react in time, or whether this interface could be grown. Other faces, endings or oxygen contents can give very different values."], "caution": "Some of these results are doubtful; see the notes after them.", "substrate": {"formula": "HfZrO4", "space_group": "P-1", "lattice_lengths_A": [5.118, 5.194, 5.295], "face": "(001)", "cells_in_the_ending": 1, "outer_planes_before_relaxing": "O, ZrO at 0.8 Å, HfO at 1.6 Å, O₂ at 2.5 Å (the cut goes through a plane of O₂, and leaves it partly filled, with O)", "on_the_relaxed_bare_face": "each element's outermost atom lies at a depth of 0.0 Å for O, 0.9 Å for Zr and 1.2 Å for Hf", "hse06_gap_eV": 5.37, "r2scan_rvv10_gap_without_spin_orbit_coupling_eV": 4.29, "spin_orbit_coupling_included": true, "bare_ionisation_energy_eV": 8.3, "bare_electron_affinity_eV": 2.93}, "film": {"formula": "MgIn2S4", "space_group": "Fd-3m", "lattice_lengths_A": [10.764, 10.764, 10.764], "face": "(100)", "cells_in_the_ending": 1, "outer_planes_before_relaxing": "InS₂, Mg at 1.4 Å, In₂S₄ at 2.8 Å (the cut goes through a plane of In₂S₄, and leaves it partly filled, with InS₂)", "on_the_relaxed_bare_face": "each element's outermost atom lies at a depth of 0.0 Å for S, 1.1 Å for In and 1.7 Å for Mg", "note": "The lattice lengths are the unstrained crystal's, and the bare levels the strained film's.", "hse06_gap_eV": 2.73, "r2scan_rvv10_gap_without_spin_orbit_coupling_eV": 2.16, "spin_orbit_coupling_included": true, "bare_ionisation_energy_eV": 7.48, "bare_electron_affinity_eV": 4.75}, "fit": "1 cell of MgIn₂S₄(100) on 2 of HfZrO₄(001), with [01-1] along [1-10], in 53.2 Å² and 145 atoms; the film is strained by −3.5% and −4.9% in the plane and +5.5% along its normal", "values": {"valence_offset_eV": 0.9, "conduction_offset_eV": -1.74, "work_of_separation_J_per_m2": 1.04, "shortest_distance_across_A": 1.97, "interface_dipole_eV": 0.08, "alignment": "straddling (type I), with the lower conduction edge in MgIn₂S₄ and the higher valence edge in MgIn₂S₄"}, "standard_errors": {}, "definitions": {"valence_offset_eV": "The film's valence edge less the substrate's.", "conduction_offset_eV": "The film's conduction edge less the substrate's.", "work_of_separation_J_per_m2": "The energy to part the interface into two relaxed slabs, with the film still strained.", "shortest_distance_across_A": "The shortest distance between an atom of the substrate and one of the film.", "interface_dipole_eV": "How far joining raises the film's levels against the substrate's, from where a common vacuum level puts them."}, "search": ["the learned potential PET-MAD, with D3's dispersion, relaxed 32 placings of 2 pairs of endings, and has a work of separation of 1.02 J/m² for this one", "HfZrO₄ ends, before relaxing and in one cell of its face, in O, ZrO at 0.8 Å, HfO at 1.6 Å, O₂ at 2.5 Å (the cut goes through a plane of O₂, and leaves it partly filled, with O)", "MgIn₂S₄ ends, before relaxing and in one cell of its face, in InS₂, Mg at 1.4 Å, In₂S₄ at 2.8 Å (the cut goes through a plane of In₂S₄, and leaves it partly filled, with InS₂)", "HfZrO₄'s indices are on its ordered cell's axes, and its (001) is the (001) face of its parent baddeleyite"], "other_endings": ["in the same DFT with HfZrO₄ ending in O, HfO at 0.8 Å, ZrO at 1.5 Å, O₂ at 2.5 Å (the cut goes through a plane of O₂, and leaves it partly filled, with O), which ranks 0.37 J/m² behind: valence offset +0.99 eV, conduction offset −1.65 eV, dipole +0.11 eV and work of separation 0.72 J/m², with a bare ionisation energy of 8.36 eV for HfZrO₄ and In–O nearest across (its joined cell's furthest atom, of S, moved 1.33 Å; less sure, for a rearranged joined cell and a rearranged bare slab)"], "bonding": "shortest distance across 1.97 Å (Mg–O, the film's atom first); contacts within 1.17 times their covalent radii and 0.7 Å of both atoms' shortest: Mg–O 1.9 per nm² at 1.97 Å, In–O 1.9 per nm² at 2.11 Å, S–Zr 3.8 per nm² at 2.57–2.63 Å", "structure": {"cell_A": [[-5.106, 5.194, 0.0], [-5.131, -5.194, 0.0], [0.0, 0.0, 56.0]], "symbols": "O O Zr Hf O O O O Hf Zr O O O O Zr Hf O O O O Hf Zr O O O O Zr Hf O O O O Hf Zr O O O O Zr Hf O O O O Hf Zr O O O O Zr Hf O O O O Hf Zr O O O O Zr Hf O O O O Hf Zr O O O O Zr Hf O O O O Hf Zr O O O O Zr Hf O O O O Hf Zr O O S In S Mg S S In In S S Mg S S In In S S Mg S S In In S S Mg S S In In S S Mg S S In In S S Mg S S In In S S Mg S In S", "substrate_atoms": 96, "positions_from_the_learned_potential_A": [[-7.44, -1.47, 6.8], [-5.14, -4.12, 7.14], [-8.68, -0.18, 7.7], [-6.31, -2.71, 7.98], [-4.76, 3.68, 8.46], [-2.76, 1.36, 8.87], [-7.5, -1.19, 9.37], [-5.56, -3.47, 9.91], [-3.85, 2.86, 10.28], [-1.61, 0.26, 10.66], [-5.05, 4.31, 11.03], [-3.2, 1.36, 11.62], [-7.86, -1.33, 11.93], [-0.9, 0.89, 12.62], [-9.41, -0.19, 12.89], [-7.2, -2.78, 13.32], [-5.47, -1.71, 13.6], [-3.63, 1.3, 14.3], [-8.27, -1.25, 14.52], [-6.44, -3.44, 15.22], [-4.7, 2.83, 15.5], [-2.49, 0.24, 15.93], [-5.88, -0.85, 16.2], [-4.07, 1.37, 16.91], [-8.69, -1.33, 17.13], [-1.76, 0.88, 17.84], [-5.15, -0.21, 18.12], [-2.93, 2.4, 18.55], [-6.34, -1.72, 18.82], [-4.5, 1.28, 19.53], [-4.0, 3.93, 19.74], [-2.18, 1.75, 20.45], [-5.58, -2.38, 20.72], [-3.36, 0.23, 21.15], [-6.75, -0.86, 21.43], [-4.92, 1.35, 22.12], [-4.44, 3.85, 22.39], [-2.63, 0.85, 23.07], [-6.02, -0.22, 23.37], [-3.8, 2.37, 23.75], [-7.16, -1.79, 24.0], [-5.34, -3.97, 24.73], [-4.83, 3.89, 25.1], [-2.98, 1.68, 25.65], [-6.47, -2.38, 25.95], [-4.02, 0.21, 26.4], [-7.51, -0.86, 26.66], [-5.45, -3.43, 27.36], [-2.32, -1.47, 6.8], [-5.13, 1.07, 7.14], [-3.56, -0.18, 7.7], [-6.3, 2.48, 7.98], [-4.77, -1.52, 8.46], [-7.87, 1.36, 8.87], [-2.38, -1.19, 9.37], [-5.55, 1.72, 9.91], [-3.86, -2.34, 10.28], [-6.73, 0.26, 10.66], [-5.06, -0.89, 11.03], [-8.32, 1.36, 11.62], [-2.74, -1.33, 11.93], [-6.02, 0.89, 12.62], [-4.29, -0.19, 12.89], [-7.19, 2.41, 13.32], [-5.46, 3.48, 13.6], [-8.75, 1.3, 14.3], [-3.15, -1.25, 14.52], [-6.43, 1.76, 15.22], [-4.72, -2.37, 15.5], [-7.61, 0.24, 15.93], [-5.87, 4.34, 16.2], [-4.09, -3.83, 16.91], [-3.58, -1.33, 17.13], [-6.88, 0.88, 17.84], [-5.14, 4.99, 18.12], [-2.95, -2.79, 18.55], [-6.32, 3.47, 18.82], [-4.51, -3.91, 19.53], [-4.01, -1.26, 19.74], [-7.29, 1.75, 20.45], [-5.57, 2.82, 20.72], [-8.47, 0.23, 21.15], [-1.63, -0.86, 21.43], [-4.94, -3.85, 22.13], [-4.45, -1.35, 22.4], [-7.75, 0.84, 23.07], [-0.91, -0.24, 23.37], [-3.83, -2.84, 23.77], [-2.03, -1.82, 23.98], [-5.3, 1.24, 24.71], [-4.84, -1.29, 25.13], [-8.12, 1.66, 25.65], [-6.45, 2.74, 25.92], [-9.25, 0.18, 26.39], [-2.36, -0.91, 26.57], [-5.54, 1.54, 27.3], [-8.52, -0.55, 49.2], [-5.56, 4.18, 48.53], [-2.77, -1.29, 48.74], [-7.81, -0.57, 46.92], [-2.89, 1.72, 46.26], [-5.49, 4.27, 45.93], [-3.07, -0.93, 46.27], [-5.65, -3.55, 45.55], [-8.22, 1.65, 45.75], [-5.6, -0.95, 45.81], [-4.16, 2.78, 44.46], [-5.57, -3.46, 43.05], [-3.03, -0.93, 43.37], [-5.55, -0.88, 43.09], [-8.11, 1.7, 43.12], [-5.58, 1.65, 42.89], [-8.11, -0.9, 42.94], [-1.78, 0.31, 41.67], [-8.16, 1.58, 40.4], [-5.63, -0.96, 40.4], [-8.18, -0.99, 40.24], [-5.61, 1.61, 40.24], [-3.07, 1.63, 40.09], [-5.59, 4.18, 40.09], [-4.34, -2.29, 38.82], [-5.61, 1.65, 37.56], [-8.18, -1.03, 37.56], [-5.61, 4.2, 37.4], [-3.05, 1.61, 37.41], [-5.63, -3.63, 37.25], [-3.06, -0.95, 37.25], [-6.89, 0.31, 35.99], [-3.05, 1.6, 34.69], [-5.56, 4.25, 34.7], [-3.01, -0.97, 34.5], [-5.65, -3.59, 34.62], [-8.21, 1.63, 34.47], [-5.59, -1.04, 34.48], [-4.18, 3.05, 33.03], [-5.6, -3.45, 31.49], [-3.02, -0.99, 31.94], [-5.54, -0.93, 31.91], [-8.22, 1.63, 31.9], [-5.64, 1.69, 31.52], [-7.98, -0.83, 31.48], [-6.16, -4.1, 29.06], [-3.31, 0.33, 28.94], [-4.82, 2.15, 29.19], [-4.64, 4.47, 28.73]], "relaxed_positions_A": [[-7.44, -1.47, 6.8], [-5.14, -4.12, 7.14], [-8.68, -0.18, 7.7], [-6.31, -2.71, 7.98], [-4.76, 3.68, 8.46], [-2.76, 1.36, 8.87], [-7.5, -1.19, 9.37], [-5.56, -3.47, 9.91], [-3.85, 2.86, 10.28], [-1.61, 0.26, 10.66], [-5.05, 4.31, 11.03], [-3.2, 1.36, 11.62], [-7.86, -1.33, 11.93], [-0.9, 0.89, 12.62], [-9.41, -0.19, 12.89], [-7.2, -2.78, 13.32], [-5.47, -1.71, 13.6], [-3.63, 1.3, 14.3], [-8.27, -1.25, 14.52], [-6.44, -3.44, 15.22], [-4.7, 2.83, 15.5], [-2.49, 0.24, 15.93], [-5.88, -0.85, 16.2], [-4.07, 1.37, 16.91], [-8.69, -1.33, 17.13], [-1.76, 0.88, 17.84], [-5.15, -0.21, 18.12], [-2.93, 2.4, 18.55], [-6.34, -1.72, 18.82], [-4.5, 1.28, 19.53], [-4.0, 3.93, 19.74], [-2.18, 1.75, 20.45], [-5.58, -2.38, 20.72], [-3.36, 0.23, 21.15], [-6.75, -0.86, 21.43], [-4.93, 1.35, 22.12], [-4.43, 3.85, 22.38], [-2.63, 0.84, 23.08], [-6.02, -0.22, 23.36], [-3.79, 2.37, 23.74], [-7.15, -1.8, 23.98], [-5.34, -3.97, 24.73], [-4.82, 3.89, 25.09], [-2.98, 1.7, 25.65], [-6.46, -2.38, 25.95], [-4.03, 0.22, 26.39], [-7.5, -0.85, 26.63], [-5.46, -3.42, 27.36], [-2.32, -1.47, 6.8], [-5.13, 1.07, 7.14], [-3.56, -0.18, 7.7], [-6.3, 2.48, 7.98], [-4.77, -1.52, 8.46], [-7.87, 1.36, 8.87], [-2.38, -1.19, 9.37], [-5.55, 1.72, 9.91], [-3.86, -2.34, 10.28], [-6.73, 0.26, 10.66], [-5.06, -0.89, 11.03], [-8.32, 1.36, 11.62], [-2.74, -1.33, 11.93], [-6.02, 0.89, 12.62], [-4.29, -0.19, 12.89], [-7.19, 2.41, 13.32], [-5.46, 3.48, 13.6], [-8.75, 1.3, 14.3], [-3.15, -1.25, 14.52], [-6.43, 1.76, 15.22], [-4.72, -2.37, 15.5], [-7.61, 0.24, 15.93], [-5.87, 4.34, 16.2], [-4.09, -3.83, 16.91], [-3.58, -1.33, 17.13], [-6.88, 0.88, 17.84], [-5.14, 4.99, 18.12], [-2.95, -2.79, 18.55], [-6.32, 3.47, 18.82], [-4.51, -3.91, 19.53], [-4.01, -1.26, 19.74], [-7.29, 1.75, 20.45], [-5.57, 2.82, 20.72], [-8.47, 0.23, 21.15], [-1.63, -0.86, 21.43], [-4.95, -3.84, 22.13], [-4.44, -1.34, 22.39], [-7.76, 0.84, 23.08], [-0.91, -0.24, 23.36], [-3.82, -2.83, 23.77], [-2.02, -1.83, 23.96], [-5.3, 1.23, 24.71], [-4.84, -1.29, 25.12], [-8.12, 1.69, 25.66], [-6.45, 2.75, 25.91], [-9.24, 0.19, 26.38], [-2.34, -0.87, 26.53], [-5.54, 1.55, 27.3], [-8.52, -0.55, 49.21], [-5.56, 4.17, 48.54], [-2.77, -1.29, 48.75], [-7.81, -0.57, 46.93], [-2.89, 1.71, 46.26], [-5.49, 4.27, 45.94], [-3.07, -0.94, 46.28], [-5.65, -3.55, 45.56], [-8.22, 1.65, 45.76], [-5.6, -0.95, 45.82], [-4.16, 2.78, 44.47], [-5.57, -3.46, 43.06], [-3.03, -0.93, 43.38], [-5.55, -0.89, 43.1], [-8.11, 1.7, 43.13], [-5.58, 1.65, 42.9], [-8.11, -0.9, 42.95], [-1.77, 0.3, 41.68], [-8.15, 1.58, 40.41], [-5.63, -0.97, 40.41], [-8.18, -0.99, 40.25], [-5.61, 1.6, 40.25], [-3.07, 1.63, 40.1], [-5.59, 4.17, 40.1], [-4.34, -2.29, 38.83], [-5.61, 1.65, 37.57], [-8.18, -1.03, 37.57], [-5.61, 4.2, 37.41], [-3.05, 1.61, 37.41], [-5.63, -3.63, 37.26], [-3.06, -0.95, 37.26], [-6.89, 0.3, 36.0], [-3.06, 1.6, 34.7], [-5.57, 4.24, 34.71], [-3.01, -0.98, 34.5], [-5.66, -3.59, 34.61], [-8.21, 1.62, 34.48], [-5.59, -1.04, 34.49], [-4.19, 3.05, 33.03], [-5.61, -3.47, 31.51], [-3.03, -1.02, 31.94], [-5.54, -0.93, 31.91], [-8.23, 1.62, 31.9], [-5.64, 1.69, 31.53], [-7.98, -0.85, 31.48], [-6.16, -4.11, 29.06], [-3.33, 0.3, 28.93], [-4.81, 2.15, 29.19], [-4.64, 4.47, 28.71]], "largest_force_eV_per_A": 0.022}, "notes_on_the_results": {"warnings": ["HfZrO₄'s bare levels, and so the dipole, are those of its partly filled plane, and may be far from a real surface's. So may the line-up, where the crystals hardly bond.", "MgIn₂S₄'s bare levels, and so the dipole, are those of its partly filled plane, and may be far from a real surface's. So may the line-up, where the crystals hardly bond.", "The joined cell has rearranged, moving an atom of S in MgIn₂S₄ by 2.6 Å, and another search could end elsewhere.", "The crystals have begun to react or mix, and the values include that. These atoms have lost at least half of their shortest bonds to their own crystal, and are bonded to the other: 1 S of MgIn₂S₄ (from In to Zr).", "Alone, the slab of MgIn₂S₄ has rearranged, moving an atom of S by 1.6 Å. Its bare levels are that slab's, and the work is measured against it."]}, "run_times": ["structure search with the learned potential PET-MAD and D3 (145 atoms): 337 s on 16 vCPUs (AMD EPYC).", "r²SCAN+rVV10 potentials and edges of a bulk crystal in our DFT code, 2 runs (12 to 14 atoms): 6 to 9 s each on 16 vCPUs (AMD EPYC).", "HSE06 band edges of a bulk crystal in our DFT code, 2 runs (12 to 14 atoms): 9 to 21 s each on 16 vCPUs (AMD EPYC, Intel Xeon).", "r²SCAN+rVV10 relaxation of a slab in our DFT code, 5 runs (49 to 145 atoms): 22 to 92 s each on 16 vCPUs (AMD EPYC).", "r²SCAN+rVV10 single point of a slab in our DFT code, 5 runs (49 to 145 atoms): 57 to 186 s each on 16 vCPUs (AMD EPYC, Intel Xeon)."]}